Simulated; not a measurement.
{"property": "wetting of a surface by a metal: the energies of its first pseudomorphic layers", "metal": "Zn", "substrate": "bare TiN(100)", "series": ["Whole layers on bare TiN(100), by the metal", "Whole layers of Zn, by the substrate"], "slab": "The slab was cut from the bulk crystal, with 8 atomic layers. The lowest 2 are held at the bulk's places. Its cell has 16 atoms. ", "method": "Plane-wave PAW DFT, with a dipole correction, a 16×16 k-mesh shifted off Γ and 0.15 eV of Gaussian smearing, from which the energies are extrapolated to none. r²SCAN+rVV10 (cutoff 510 eV) chose the structures. PBEsol (510 eV), rev-vdW-DF2 (510 eV) and RPBE (510 eV) relaxed those again wherever they give a value, with no wider search. All are on r²SCAN+rVV10's lattice. In the DFT code each final energy had a search for lower electronic states with collinear spins, which doesn't try every magnetic order. There is no spin–orbit, zero-point or thermal term, and no vibrations were calculated. The free atom is in each method's lowest state, which needn't be the real atom's.", "search": "Each layer has one atom in the face's smallest cell. It was relaxed from several symmetric places on each of the lowest stacks so far. Each method then relaxed the best again from a shifted start with no symmetry, while the other places may be saddles. The face's smallest cell allows nothing with a longer period, such as a slightly denser or looser layer, a dislocation, a ripple, or an alloy or antiferromagnetic order within a layer, any of which could lie lower. The clean face is unreconstructed too, which favours wetting where the real one reconstructs.", "definitions": "A layer's energy is the best stack's with it less the best without it, for each atom, over the unstrained bulk metal. If the first is negative, a whole layer is lower than large islands on this bare surface, so the metal wets it in equilibrium. If it's positive, this pseudomorphic layer alone doesn't wet.", "known_errors": "This method missed our own mark against measurements. In r²SCAN+rVV10 the first layer's sign gave the observed growth in 29 of 35 pairs, and wrongly said 'wets' in 1 and 'does not wet' in 5, while guessing that metals alone are wetted gets 29. Most of the latter misses are cobalt's. Real growth needn't be in equilibrium, and no nitride or carbide was among those pairs. On twelve of their own faces, metals' layers, which should be zero, were within 0.04 eV of it (about 1% of their cohesive energies). The smallest cell can hold a layer that isn't stable. ", "doubts": ["Some of these results are doubtful; see the notes after them."], "layers'_energies_over_the_bulk_metal_eV": {"layer 1": {"r²SCAN+rVV10": 0.53, "PBEsol": 0.54, "rev-vdW-DF2": 0.38, "RPBE": 0.44}, "layer 2": {"r²SCAN+rVV10": 0.05, "PBEsol": 0.06, "rev-vdW-DF2": 0.11, "RPBE": 0.12}, "layer 3": {"r²SCAN+rVV10": 0.07, "PBEsol": 0.05, "rev-vdW-DF2": 0.02, "RPBE": 0.02}}, "agreement_on_the_sign": {"layer 1": "all 4 methods agree", "layer 2": "all 4 methods agree", "layer 3": "too close to tell, as a value is within 0.04 eV of zero"}, "first_layer's_change_of_the_surface_energy_J_per_m2": {"r²SCAN+rVV10": 0.96, "PBEsol": 0.96, "rev-vdW-DF2": 0.69, "RPBE": 0.8}, "first_layer's_binding_against_free_atoms_eV": {"r²SCAN+rVV10": 1.15, "PBEsol": 1.05, "rev-vdW-DF2": 0.72, "RPBE": 0.3}, "free_atom's_unpaired_electrons": {"r²SCAN+rVV10": 0.0, "PBEsol": 0.0, "rev-vdW-DF2": 0.0, "RPBE": 0.0}, "bulk_metal_cohesive_energy_eV": {"r²SCAN+rVV10": 1.69, "PBEsol": 1.58, "rev-vdW-DF2": 1.1, "RPBE": 0.74}, "in_r²SCAN+rVV10": {"surface_cell_ang": [[2.485, -1.657], [1.657, 2.485]], "bulk_metal": "hcp, with a = 2.595 Å and c = 4.881 Å", "principal_strains_of_the_layers_percent": {"against bcc (100) at the same volume per atom": [-2.2, -2.2]}, "clean_slab": {"work_function_eV": 2.85}, "with 1 layer": {"neighbours_beneath_from_the_first_layer_up": ["1 N at 2.19 Å, and straight above N at a depth of 2.19 Å"], "top_layer's_other_places_over_this_one_eV": {"2 N at 2.93 Å and 2 Ti at 3.01 Å": 0.2}, "bader_charges_from_the_first_layer_up_e": [0.03], "Hirshfeld_moments_from_the_first_layer_up_muB": [0.0], "work_function_eV": 4.28, "atoms_ang": ["Ti 0.000 0.000 2.000", "N 2.071 0.414 2.000", "N 0.000 0.000 4.112", "Ti 2.071 0.414 4.112", "Ti 0.000 0.000 6.224", "N 2.072 0.414 6.231", "N 0.001 0.000 8.320", "Ti 2.072 0.414 8.359", "Ti 0.001 -0.001 10.435", "N 2.072 0.414 10.454", "N 0.001 -0.001 12.557", "Ti 2.072 0.413 12.541", "Ti 0.002 -0.001 14.678", "N 2.073 0.413 14.681", "Ti 2.073 0.413 16.739", "N 0.002 -0.001 16.757", "Zn 0.002 -0.001 18.948"]}, "with 2 layers": {"neighbours_beneath_from_the_first_layer_up": ["1 N at 2.13 Å, and straight above N at a depth of 2.13 Å", "4 Zn at 2.53 Å, and straight above Ti at a depth of 3.60 Å"], "bader_charges_from_the_first_layer_up_e": [0.07, 0.0], "Hirshfeld_moments_from_the_first_layer_up_muB": [0.0, 0.0], "work_function_eV": 4.36, "atoms_ang": ["Ti 0.000 0.000 2.000", "N 2.071 0.414 2.000", "N 0.000 0.000 4.112", "Ti 2.071 0.414 4.112", "Ti 0.000 0.000 6.239", "N 2.071 0.414 6.229", "N 0.000 0.000 8.331", "Ti 2.071 0.414 8.355", "Ti 0.000 -0.001 10.438", "N 2.071 0.414 10.466", "N 0.000 -0.001 12.556", "Ti 2.071 0.413 12.578", "Ti 0.000 -0.001 14.670", "N 2.071 0.413 14.693", "Ti 2.071 0.413 16.727", "N 0.000 -0.001 16.810", "Zn 4.142 0.828 18.936", "Zn 6.214 1.242 20.326"]}, "with 3 layers": {"neighbours_beneath_from_the_first_layer_up": ["1 N at 2.09 Å, and straight above N at a depth of 2.09 Å", "4 Zn at 2.59 Å, and straight above Ti at a depth of 3.70 Å", "4 Zn at 2.65 Å, and straight above Zn at a depth of 3.10 Å"], "bader_charges_from_the_first_layer_up_e": [0.09, -0.02, 0.02], "Hirshfeld_moments_from_the_first_layer_up_muB": [0.0, 0.0, 0.0], "work_function_eV": 4.38, "atoms_ang": ["Ti 0.000 0.000 2.000", "N 2.071 0.414 2.000", "N 0.000 0.000 4.112", "Ti 2.071 0.414 4.112", "Ti 0.000 0.000 6.234", "N 2.071 0.415 6.230", "N 0.001 0.001 8.326", "Ti 2.072 0.415 8.358", "Ti 0.001 0.002 10.435", "N 2.072 0.416 10.463", "N 0.001 0.002 12.556", "Ti 2.072 0.416 12.567", "Ti 0.001 0.002 14.671", "N 2.072 0.416 14.679", "Ti 2.072 0.416 16.710", "N 0.001 0.002 16.816", "Zn 4.144 0.831 18.902", "Zn 6.215 1.246 20.406", "Zn 8.286 1.660 22.003"]}}, "notes_on_the_results": {"doubts": ["With the stack of 2, a layer moved from r²SCAN+rVV10's structure by 0.4 Å in RPBE, so that energy is of another structure, which also affects any that is counted from it."]}, "run_times": ["r²SCAN+rVV10 relaxation of a clean slab (16 atoms): 395 s on 16 vCPUs (Intel Xeon).", "r²SCAN+rVV10 relaxation of whole layers, with the search for lower states, in the DFT code, 11 runs (17 to 19 atoms): 202 to 897 s each on 16 vCPUs (AMD EPYC, Intel Xeon).", "r²SCAN+rVV10 relaxation of whole layers from a shifted start, with no symmetry, in the DFT code, 7 runs (17 to 19 atoms): 65 to 260 s each on 16 vCPUs (AMD EPYC, Intel Xeon).", "PBEsol relaxation of a clean slab (16 atoms): 13 s on 16 vCPUs (AMD EPYC).", "PBEsol relaxation of whole layers, with the search for lower states, in the DFT code, 3 runs (17 to 19 atoms): 96 to 216 s each on 16 vCPUs (AMD EPYC, Intel Xeon).", "PBEsol relaxation of whole layers from a shifted start, with no symmetry, in the DFT code, 3 runs (17 to 19 atoms): 88 to 154 s each on 16 vCPUs (Intel Xeon).", "rev-vdW-DF2 relaxation of a clean slab (16 atoms): 37 s on 16 vCPUs (Intel Xeon).", "rev-vdW-DF2 relaxation of whole layers, with the search for lower states, in the DFT code, 3 runs (17 to 19 atoms): 125 to 416 s each on 16 vCPUs (AMD EPYC, Intel Xeon).", "rev-vdW-DF2 relaxation of whole layers from a shifted start, with no symmetry, in the DFT code, 3 runs (17 to 19 atoms): 117 to 131 s each on 16 vCPUs (Intel Xeon).", "RPBE relaxation of a clean slab (16 atoms): 23 s on 16 vCPUs (AMD EPYC).", "RPBE relaxation of whole layers, with the search for lower states, in the DFT code, 3 runs (17 to 19 atoms): 184 to 235 s each on 16 vCPUs (AMD EPYC, Intel Xeon).", "RPBE relaxation of whole layers from a shifted start, with no symmetry, in the DFT code, 3 runs (17 to 19 atoms): 63 to 105 s each on 16 vCPUs (AMD EPYC, Intel Xeon).", "r²SCAN+rVV10 single point of a clean slab, with the search for lower states, in the DFT code (16 atoms): 161 s on 16 vCPUs (AMD EPYC).", "r²SCAN+rVV10 states of a free atom in the DFT code (1 atoms): 29 s on 8 vCPUs (AMD EPYC).", "r²SCAN+rVV10 relaxation of a bulk metal in the DFT code (2 atoms): 12 s on 8 vCPUs (AMD EPYC).", "PBEsol single point of a clean slab, with the search for lower states, in the DFT code (16 atoms): 175 s on 16 vCPUs (Intel Xeon).", "PBEsol states of a free atom in the DFT code (1 atoms): 13 s on 8 vCPUs (AMD EPYC).", "PBEsol relaxation of a bulk metal in the DFT code (2 atoms): 9 s on 8 vCPUs (AMD EPYC).", "rev-vdW-DF2 single point of a clean slab, with the search for lower states, in the DFT code (16 atoms): 163 s on 16 vCPUs (Intel Xeon).", "rev-vdW-DF2 states of a free atom in the DFT code (1 atoms): 20 s on 8 vCPUs (AMD EPYC).", "rev-vdW-DF2 relaxation of a bulk metal in the DFT code (2 atoms): 12 s on 8 vCPUs (AMD EPYC).", "RPBE single point of a clean slab, with the search for lower states, in the DFT code (16 atoms): 134 s on 16 vCPUs (AMD EPYC).", "RPBE states of a free atom in the DFT code (1 atoms): 15 s on 8 vCPUs (AMD EPYC).", "RPBE relaxation of a bulk metal in the DFT code (2 atoms): 10 s on 8 vCPUs (AMD EPYC)."]}